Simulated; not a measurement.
{"title": "Diffusion of Sn through Pd₂Si, as an interstitial", "series": ["Guests in Pd₂Si, between the sites", "Sn in silicides, between the sites"], "method": "Plane-wave PAW DFT in our DFT code, in a neutral periodic cell of the ideal crystal, of fixed size, at 0 K, with no zero-point energy or spin–orbit coupling. The learned potential PET-OMat-S 1.0 proposed starting structures, and gives none of the values. r²SCAN relaxed them with quicker settings: a 2×2×2 k-mesh, a smearing of 0.2 eV, coarser grids, larger cores for a host's late metals, and plane waves that fade out around 390 eV. r²SCAN's energies are single points at those structures, on a 6×6×5 mesh (interpolated from a coarser one) with that cutoff at 390 eV and a search for lower electronic and magnetic states, and are extrapolated from a smearing of 0.1 eV to none. PBEsol, RPBE and optB86b-vdW gave single points on the coarse mesh, with spin only where r²SCAN has moments and with those structures stretched to each one's own lattice, and take r²SCAN's correction for the mesh.", "search": "The potential found 17 forms and tried 71 paths between them. r²SCAN then made 20 relaxations, screened the saddles that could matter by single points, and made 4 climbing-image elastic bands, from bent starts. No saddle's vibrations were calculated. The search lets the guest push out a host atom that stays near, but adds no other defect to the ideal crystal. This is diffusion through the perfect lattice, while in a real film grain boundaries are often much faster.", "definitions": "The migration barrier is the highest saddle of the lowest path found on which the guest can travel without end, over the defect's lowest form. The highest saddle over the guest's own element is the solution energy plus the barrier. The guest comes from white (β) Sn. A relaxation volume is by how much the defect would swell the crystal at a fixed shape (which the bulk modulus also assumes), and directions are on the conventional cell's three axes.", "known_errors": "Interstitials' barriers in compounds haven't been checked against measurements. In tests, a final mesh 1.6 times as dense moved 9 barriers by 0.01 eV on average (0.4% of their size, and 0.03 eV at most), and 21 vacancies' formation energies by 0.03 eV on average (1.4% of their size, and 0.13 eV at most). Cells of twice the size moved 14 barriers by 0.09 eV on average (3.0% of their size, and 0.39 eV at most), and 12 vacancies' formation energies by 0.07 eV on average (2.3% of their size, and 0.29 eV at most). VASP in our DFT code's place moved 7 barriers by 0.01 eV on average (0.3% of their size, and 0.02 eV at most), and 4 vacancies' formation energies by 0.01 eV on average (0.3% of their size, and 0.02 eV at most). The search can miss a lower path or form. Of 53 routes that a test searched again, twice as hard and with other potentials, 4 ended with a saddle or a resting form over 0.1 eV lower, and 2 with one that much higher, by up to 23% of the barrier. ", "doubts": ["Some of these results are doubtful; see the notes after them."], "host": {"name": "Pd₂Si", "structure": "Fe₂P type", "space_group": "P-62m (189)", "r²SCAN lattice constants, Å": [6.468, 6.468, 3.505], "r²SCAN bulk modulus, GPa": 194, "supercell": "108 sites, at least 11.2 Å from their images", "formation energy, eV per atom": {"r²SCAN": -0.69, "PBEsol": -0.76, "RPBE": -0.66, "optB86b-vdW": -0.67}, "r²SCAN mean Bader charges, e": {"Pd": -0.39, "Si": 0.78}, "r²SCAN chemical potentials, in eV from the pure elements'": {"Pd-rich": {"Pd": 0.0, "Si": -2.08}, "Si-rich": {"Pd": -1.04, "Si": 0.0}}}, "values": {"migration barrier, eV": {"r²SCAN": 2.85, "PBEsol": 2.93, "RPBE": 2.6, "optB86b-vdW": 2.77}, "solution energy, eV": {"r²SCAN": 0.58, "PBEsol": 0.74, "RPBE": 0.51, "optB86b-vdW": 0.7}, "highest saddle over the guest's own element, eV": {"r²SCAN": 3.43, "PBEsol": 3.66, "RPBE": 3.11, "optB86b-vdW": 3.47}, "directions": "That barrier is for travel along [0 0 1] or any equivalent.", "migration barrier in all three dimensions, eV": {"r²SCAN": 2.99, "PBEsol": 3.11, "RPBE": 2.7, "optB86b-vdW": 2.92}, "agreement": "r²SCAN, PBEsol, RPBE and optB86b-vdW put the migration barrier from 2.60 to 2.93 eV, a spread of 12% of r²SCAN's value."}, "rates": {"about": "Each is log₁₀ of a rate in s⁻¹, as ν exp(−E/kT) with that functional's energy. ν is 4 THz, the frequency in a sine-shaped well of the limiting hop's r²SCAN height, length and mass. That leaves out the entropy and the number of equivalent hops, which can add two or more decades, and an error of 0.1 eV is 0.75 decades at 400 °C.", "one interstitial's passages over the highest saddle": {"100 °C": {"r²SCAN": -25.9, "PBEsol": -26.9, "RPBE": -22.5, "optB86b-vdW": -24.8}, "400 °C": {"r²SCAN": -8.8, "PBEsol": -9.3, "RPBE": -6.9, "optB86b-vdW": -8.1}, "800 °C": {"r²SCAN": -0.8, "PBEsol": -1.1, "RPBE": 0.4, "optB86b-vdW": -0.4}}}, "the lowest form, in r²SCAN": {"form": "The guest lies off the sites, 1.75 Å from the nearest. Empty or shared sites: Si (1.8 Å from the guest), Si (1.8 Å from the guest). An atom of Si (2.9 Å from the guest) lies off the sites, 2.35 Å from an atom of Pd. An atom of Si (2.9 Å from the guest) lies off the sites, 2.35 Å from an atom of Pd.", "guest's nearest atoms' distances, Å": {"Pd": [2.54, 2.54, 2.54, 2.87, 2.87, 2.87, 2.87, 2.87, 2.87], "Si": [2.92, 2.92]}, "guest's Bader charge, e": 0.72, "guest's Bader volume, Å³": 15.6, "guest's moment, μB": 0.0, "relaxation volume, Å³": 24.8, "atoms around the guest (x y z from it, Å)": "Pd 2.46 -0.61 0.00; Pd -0.71 2.43 0.00; Pd -1.76 -1.82 0.00; Pd 0.76 -2.12 -1.77; Pd 0.76 -2.12 1.77; Pd 1.45 1.72 -1.78; Pd 1.45 1.72 1.78; Pd -2.22 0.41 -1.78; Pd -2.22 0.41 1.78; Si 0.00 0.00 2.92; Si 0.00 0.00 -2.92"}, "the highest saddle, in r²SCAN": {"on a hop in which": "an atom of Si moves 3.78 Å, the guest moves 1.76 Å, an atom of Si moves 1.42 Å and an atom of Si moves 1.17 Å", "guest's nearest atoms' distances, Å": {"Pd": [2.57, 2.57, 2.69, 2.72, 2.76, 2.79, 2.84, 2.91, 3.13], "Si": [2.8]}, "guest's Bader charge, e": 0.74, "guest's Bader volume, Å³": 16.1, "guest's moment, μB": 0.0, "relaxation volume, Å³": 32.4, "atoms around the guest (x y z from it, Å)": "Pd 1.64 1.96 0.22; Pd -2.53 0.38 0.18; Pd 1.01 -2.45 -0.46; Pd -0.70 2.07 -1.62; Pd 2.18 -0.33 -1.65; Pd -1.46 -1.68 -1.68; Si 1.03 -1.98 1.69; Pd -0.70 1.95 1.94; Pd -1.39 -1.71 1.90; Pd 2.25 -0.19 2.17; Si 0.02 -0.02 -3.35"}, "path": {"about": "Energies here are r²SCAN's with the quicker settings, over form A, which is the lowest with the final ones. These hops can be repeated without end, and each round advances the guest by 3.51 Å along [0 0 1] on average.", "forms": {"A": {"energy, eV": 0.0, "form": "The guest lies off the sites, 1.75 Å from the nearest. Empty or shared sites: Si (1.8 Å from the guest), Si (1.8 Å from the guest). An atom of Si (2.9 Å from the guest) lies off the sites, 2.35 Å from an atom of Pd. An atom of Si (2.9 Å from the guest) lies off the sites, 2.35 Å from an atom of Pd."}, "B": {"energy, eV": 0.05, "form": "The guest is on a site of Si, 0.07 Å from its centre. Empty or shared site: Si (3.8 Å from the guest). An atom of Si (4.1 Å from the guest) lies off the sites, 2.32 Å from an atom of Pd. An atom of Si (4.1 Å from the guest) lies off the sites, 2.32 Å from an atom of Pd."}}, "hops": [{"from": "A", "to": "B", "in which": "an atom of Si moves 3.78 Å, the guest moves 1.76 Å, an atom of Si moves 1.42 Å and an atom of Si moves 1.17 Å", "top, eV": 2.82}, {"from": "B", "to": "A", "in which": "an atom of Si moves 3.78 Å, the guest moves 1.76 Å, an atom of Si moves 1.42 Å and an atom of Si moves 1.17 Å", "top, eV": 2.82}]}, "notes_on_the_results": {"doubts": ["With the quicker settings r²SCAN also found a structure 0.15 eV under the lowest interstitial, in which the defect has come apart or disordered the host. It isn't counted."]}, "run_times": ["r²SCAN relaxation of the perfect supercell, in our DFT code (108 atoms): 83 s on 16 vCPUs (AMD EPYC).", "r²SCAN single points at the full cutoff, on the fine mesh with a search for lower electronic states, and on the coarse mesh, in our DFT code, 6 runs (108 to 109 atoms): 28 to 36 s each on one H100.", "single points in PBEsol, RPBE, optB86b-vdW, in our DFT code, 2 runs (108 to 109 atoms): 11 to 31 s each on one H100.", "relaxations of a reference crystal or molecule in each functional, in our DFT code, 8 runs (1 to 9 atoms): 5 to 49 s each on 8 vCPUs (AMD EPYC, Intel Xeon).", "a search for forms and paths with the learned potential PET-OMat-S 1.0, which only proposes structures, 2 runs (109 atoms): 1,215 to 1,342 s each on 8 vCPUs (AMD EPYC).", "a stretch of the search for the lowest path, which is many r²SCAN relaxations and elastic bands, in our DFT code (109 atoms): 311 s on one H100."]}